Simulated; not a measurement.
{"series": "Adsorption of the hydrides of group 15 on hydroxylated α-Al₂O₃(0001), with 15.3 bridging OH per nm²", "what_changes": "the element", "about": "These values are gathered from the members' own records, and the series may have further members that aren't given here. A pair of members is compared in the methods that have both. The methods disagree on it if two put it in opposite orders, each by more than any stated margin, and it's otherwise too close to tell if one is within that margin. Signs are counted likewise. A percentage is null where the mean size is within the margin. Agreement between methods doesn't show that they're right.", "quantities": [{"quantity": "adsorption energy, in eV", "methods_and_checks": ["Plane-wave PAW DFT, with one adsorbate in a periodic slab's cell. A learned potential proposed the poses, r²SCAN+rVV10 relaxed the best, and the other functionals took its lowest structure, which they relaxed again on metals and left as it was elsewhere, so another form may be lower in them. Each value is for the lowest structure found in which the adsorbate stays whole, counted from the clean slab and the free adsorbate, and is negative for binding. A member that reacted in every start, or in effect in its lowest structure, is missing. Reactions weren't searched for and no barrier was calculated, so a member with no remark on a lower product may be only metastable too. Members can also differ in their cell, as each one's coverage shows, and unlike surfaces in their slab's thickness and in how fully they're ended."], "members": [{"member": "NH3", "note": "0.7 per nm²; hydrogen-bonded; its class is unchecked against measurements", "r²SCAN+rVV10": -0.54, "rev-vdW-DF2": -0.51, "RPBE-D3": -0.52, "HSE06-D3": -0.56, "ωB97M-V": -0.47}, {"member": "PH3", "note": "0.7 per nm²; no bond to the surface; its class is unchecked against measurements", "r²SCAN+rVV10": -0.32, "rev-vdW-DF2": -0.3, "RPBE-D3": -0.33, "HSE06-D3": -0.38, "ωB97M-V": -0.33}, {"member": "AsH3", "note": "0.7 per nm²; no bond to the surface; its class is unchecked against measurements", "r²SCAN+rVV10": -0.31, "rev-vdW-DF2": -0.28, "RPBE-D3": -0.34, "HSE06-D3": -0.4, "ωB97M-V": -0.34}, {"member": "SbH3", "note": "0.7 per nm²; no bond to the surface; its class is unchecked against measurements", "r²SCAN+rVV10": -0.41, "rev-vdW-DF2": -0.37, "RPBE-D3": -0.43, "HSE06-D3": -0.54, "ωB97M-V": -0.44}], "agreement": {"margin": 0.05, "all methods": {"on_each_member's_sign": {"agree": 4, "disagree": 0}, "on_each_pair's_order": {"agree": 4, "disagree": 0, "too_close_to_tell": 2}}, "rev-vdW-DF2 against r²SCAN+rVV10": {"on_each_member's_sign": {"agree": 4, "disagree": 0}, "on_each_pair's_order": {"agree": 5, "disagree": 0, "too_close_to_tell": 1}, "mean_difference": 0.03, "mean_absolute_difference_as_percent_of_the_mean_size": 7.6, "mean_absolute_difference_in_changes_between_members_as_percent_of_their_mean_size": 7.7}, "RPBE-D3 against r²SCAN+rVV10": {"on_each_member's_sign": {"agree": 4, "disagree": 0}, "on_each_pair's_order": {"agree": 5, "disagree": 0, "too_close_to_tell": 1}, "mean_difference": -0.01, "mean_absolute_difference_as_percent_of_the_mean_size": 5.1, "mean_absolute_difference_in_changes_between_members_as_percent_of_their_mean_size": 20.5}, "HSE06-D3 against r²SCAN+rVV10": {"on_each_member's_sign": {"agree": 4, "disagree": 0}, "on_each_pair's_order": {"agree": 4, "disagree": 0, "too_close_to_tell": 2}, "mean_difference": -0.075, "mean_absolute_difference_as_percent_of_the_mean_size": 19.0, "mean_absolute_difference_in_changes_between_members_as_percent_of_their_mean_size": 46.2}, "ωB97M-V against r²SCAN+rVV10": {"on_each_member's_sign": {"agree": 4, "disagree": 0}, "on_each_pair's_order": {"agree": 4, "disagree": 0, "too_close_to_tell": 2}, "mean_difference": 0.0, "mean_absolute_difference_as_percent_of_the_mean_size": 8.9, "mean_absolute_difference_in_changes_between_members_as_percent_of_their_mean_size": 41.0}}}]}